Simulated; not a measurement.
{"subject": "Diffusion of the Ru interstitial along the coincidence interface of RuAl(110) with Ta-terminated WC-type TaN(0001)", "series": ["Interstitials diffusing along the coincidence interface of RuAl(110) with Ta-terminated WC-type TaN(0001), in which the moving element changes", "Diffusion of the Ru interstitial along interfaces of RuAl (CsCl type), in which the liner or cap changes"], "method": "Plane-wave PAW r²SCAN, at a cutoff of 510 eV, with no spin–orbit coupling, zero-point energy, tunnelling or entropy. The periodic cell has 284 sites and one defect, 10.3 Å from its images. Its size is fixed, as are the atoms at its second interface, 13.0 Å away through the RuAl and 11.0 Å on the other side. The perfect crystal's cell has 128 sites, and meshes that are about as dense. A learned potential proposed the defect's forms and the hops between them, some of several atoms at once, from 4.5 Å into the RuAl, where heights are negative, to 1.0 Å beyond the interface. An optimiser of ours then relaxed on r²SCAN's forces the forms that might be lowest, and the forms and saddles of the lowest routes, aiming at 0.03 eV/Å, on 3 k-points and with a Gaussian smearing of 0.25 eV. Those runs had no spin. Each relaxed hop was traced from end to end, in steps that move no atom by more than about 1 Å, so a short one may have no points but its ends and its top. No frequencies were calculated. Each energy is a single point on 18 k-points, with a search for lower electronic states, extrapolated from a smearing of 0.15 eV. There the program solves a few k-points and interpolates to the rest, and the search's trials take a coarser mesh. The other methods are such single points on r²SCAN's deciding structures, on 18 k-points, scaled to their own volume of RuAl: PBEsol (480 eV, lengths × 0.9975) and RPBE (480 eV, lengths × 1.0131). Lengths, charges and moments are r²SCAN's. A route is a chain of hops that carries the defect on without end, at least partly along the named direction, and its migration barrier is its highest point over that defect's lowest form. Forms with Ru on the other element's site, beside an extra atom of that, were sought too, and a barrier counts from one if it's lowest. Hops to them weren't sought systematically, though any that turned up count, and that atom wasn't followed away. The clean interface has the crystal's composition, and a strongly bound defect may mean that a real one doesn't. Each migration barrier counts from the lowest state in its own cell, so where the interface binds the mover it can have a higher one than the crystal and still carry more.", "known_errors": "In random cases without a gap, a second search, twice as hard and on another potential, changed the easiest direction's value by 0.03 eV on average (2% of the mean value), and by over 0.1 eV in 4 of 32, and the other direction's by 0.02 eV on average (1% of the mean value), and by over 0.1 eV in 3 of 32. In tests, mostly of metals' grain boundaries, a new search in a cell of about twice the area changed the easiest direction's value by 0.15 eV on average (8% of the mean value), and by over 0.1 eV in 7 of 12, and the other direction's by 0.13 eV on average (6% of the mean value), and by over 0.1 eV in 3 of 11. One ordered boundary or interface at 0 K isn't a real one, which is more disordered and has many routes.", "lab_check": "This sort missed its lab check, of activation energies along wires' interfaces. Differences between liners or caps were off by 0.39 eV, or 128% of their measured size. Real liners and caps are often amorphous, and ours are crystals.", "clean_interface": {"method": "r²SCAN", "surface_cells_of_wire_and_partner": [6, 10], "angle_between_their_shortest_lattice_vectors_deg": 24.7, "wire_strain_percent": 0, "partner_principal_strains_percent": [1.6, -0.5], "wire_thickness_A": 13.0, "partner_thickness_A": 11.1, "wire_atoms_in_a_full_layer": 24, "wire_atoms_added_at_the_interface": 0, "wires_outer_layers": [{"atoms": 24, "spacing_from_the_partners_first_layer_A": 2.37}], "pairs_across_the_interface": {"Al-N": {"shortest_A": 3.94}, "Al-Ta": {"shortest_A": 2.65, "within_3.49_A": {"pairs_per_nm2": 17.2, "mean_A": 2.93}}, "Ru-N": {"shortest_A": 3.7}, "Ru-Ta": {"shortest_A": 2.45, "within_3.79_A": {"pairs_per_nm2": 31.8, "mean_A": 3.04}}}, "work_of_separation_J_m2": 5.07, "work_of_parting_one_layer_within_the_wire_J_m2": 4.23, "found_by": "learned potentials' searches over translations and the number of the wire's formula units, with the lowest forms relaxed in r²SCAN. The orientation and termination were chosen, and the interface was kept sharp."}, "in_the_perfect_crystal": [{"defect": "the Ru interstitial", "searched": {"PET-MAD": {"starts": 88, "forms": 2, "paths": 24}, "r²SCAN": {"forms": 2, "paths": 1}}, "forms": [{"form": "A", "atoms_between_sites": ["Ru", "Ru"], "Ru_atom_farthest_off_a_site": {"neighbours_A": {"Ru": [2.31, 2.36], "Al": [2.44, 2.44, 2.44, 2.44]}, "next_atom_beyond_those_A": 3.05, "Voronoi_volume_A3": 13.1, "from_the_nearest_Ru_site_A": 1.17, "Bader_charge_e": -1.37}, "host_atoms_well_off_their_sites": 2, "over_the_lowest_form_eV": {"r²SCAN": 0.0}}], "main_hops": [{"hop": 1, "between_forms": ["A", "A"], "atoms_that_move_A": [["Ru", 1.3], ["Ru", 1.3], ["Ru", 1.16], ["Ru", 1.16], ["Ru", 1.06]], "Ru_at_the_top": {"neighbours_A": {"Ru": [2.34, 2.34], "Al": [2.43, 2.43, 2.43, 2.43]}, "next_atom_beyond_those_A": 3.25, "Voronoi_volume_A3": 13.2, "Bader_charge_e": -1.4}, "top_over_its_two_ends_eV": {"r²SCAN": [0.07, 0.07]}, "top_over_the_lowest_form_eV": {"r²SCAN": 0.07}}], "lowest_route_in_any_direction": {"hops_in_a_repeat": 1, "repeat_A": 5.97, "highest_hop": 1, "migration_barrier_eV": {"r²SCAN": 0.07, "PBEsol": 0.07, "RPBE": 0.06}}}], "at_the_interface": [{"defect": "the Ru interstitial", "searched": {"PET-MAD": {"starts": 372, "forms": 26, "paths": 330}, "r²SCAN": {"forms": 7, "paths": 6, "further_tops_looked_at": 2}}, "forms": [{"form": "A", "atoms_between_sites": ["Ru", "Ru"], "Ru_atom_farthest_off_a_site": {"height_A": -1.11, "neighbours_A": {"Ru": [2.32, 2.4], "Al": [2.33, 2.4, 2.5], "Ta": [2.71, 2.84]}, "next_atom_beyond_those_A": 3.09, "Voronoi_volume_A3": 13.6, "from_the_nearest_Ru_site_A": 1.29, "Bader_charge_e": -1.64}, "host_atoms_well_off_their_sites": 2, "over_the_lowest_form_eV": {"r²SCAN": 0.0}}, {"form": "B", "atoms_between_sites": ["Ru", "Ru"], "Ru_atom_farthest_off_a_site": {"height_A": -0.65, "neighbours_A": {"Al": [2.21, 2.33], "Ru": [2.35], "Ta": [2.43, 2.56]}, "next_atom_beyond_those_A": 2.85, "Voronoi_volume_A3": 13.5, "from_the_nearest_Ru_site_A": 1.44, "Bader_charge_e": -1.74}, "host_atoms_well_off_their_sites": 2, "over_the_lowest_form_eV": {"r²SCAN": 0.02}}, {"form": "C", "atoms_between_sites": ["Ru", "Ru"], "Ru_atom_farthest_off_a_site": {"height_A": -0.69, "neighbours_A": {"Al": [2.27, 2.27], "Ru": [2.3], "Ta": [2.48, 2.5]}, "next_atom_beyond_those_A": 2.81, "Voronoi_volume_A3": 13.4, "from_the_nearest_Ru_site_A": 1.33, "Bader_charge_e": -1.81}, "host_atoms_well_off_their_sites": 2, "over_the_lowest_form_eV": {"r²SCAN": 0.19}}, {"form": "D", "atoms_between_sites": ["Ru", "Ru"], "Ru_atom_farthest_off_a_site": {"height_A": -0.62, "neighbours_A": {"Al": [2.23, 2.37], "Ru": [2.38], "Ta": [2.41, 2.5]}, "next_atom_beyond_those_A": 2.87, "Voronoi_volume_A3": 13.5, "from_the_nearest_Ru_site_A": 1.37, "Bader_charge_e": -1.82}, "host_atoms_well_off_their_sites": 2, "over_the_lowest_form_eV": {"r²SCAN": 0.2}}, {"form": "E", "atoms_between_sites": ["Ru", "Ru"], "Ru_atom_farthest_off_a_site": {"height_A": -0.69, "neighbours_A": {"Al": [2.27, 2.28], "Ru": [2.27], "Ta": [2.48, 2.5]}, "next_atom_beyond_those_A": 2.86, "Voronoi_volume_A3": 13.4, "from_the_nearest_Ru_site_A": 1.26, "Bader_charge_e": -1.78}, "host_atoms_well_off_their_sites": 2, "over_the_lowest_form_eV": {"r²SCAN": 0.23}}, {"form": "F", "atoms_between_sites": ["Ru"], "Ru_atom_farthest_off_a_site": {"height_A": -0.37, "neighbours_A": {"Al": [2.19, 2.39], "Ta": [2.36, 2.39], "Ru": [2.38]}, "next_atom_beyond_those_A": 2.75, "Voronoi_volume_A3": 12.7, "from_the_nearest_Ru_site_A": 1.87, "Bader_charge_e": -1.79}, "host_atoms_well_off_their_sites": 1, "over_the_lowest_form_eV": {"r²SCAN": 0.37}}, {"form": "G", "atoms_between_sites": ["Al", "Ru", "Ru"], "Ru_atom_farthest_off_a_site": {"height_A": -1.75, "neighbours_A": {"Ru": [2.26, 2.28, 2.74, 2.75, 2.76], "Al": [2.26, 2.48, 2.57]}, "next_atom_beyond_those_A": 3.0, "Voronoi_volume_A3": 12.8, "from_the_nearest_Ru_site_A": 1.83}, "host_atoms_well_off_their_sites": 3, "over_the_lowest_form_eV": {"r²SCAN": 1.12}}], "main_hops": [{"hop": 1, "between_forms": ["A", "D"], "atoms_that_move_A": [["Ru", 1.89], ["Ru", 1.27], ["Ru", 0.96]], "Ru_at_the_top": {"height_A": -1.27, "neighbours_A": {"Al": [2.23, 2.5, 2.77, 2.82], "Ru": [2.31, 2.51, 2.64], "Ta": [2.81]}, "next_atom_beyond_those_A": 3.1, "Voronoi_volume_A3": 13.8, "Bader_charge_e": -1.42}, "top_over_its_two_ends_eV": {"r²SCAN": [0.62, 0.42]}, "top_over_the_lowest_form_eV": {"r²SCAN": 0.62}}, {"hop": 2, "between_forms": ["B", "A"], "atoms_that_move_A": [["Ru", 2.13], ["Ru", 1.34], ["Ru", 1.23]], "Ru_at_the_top": {"height_A": -0.92, "neighbours_A": {"Al": [2.23], "Ru": [2.28]}, "next_atom_beyond_those_A": 2.62, "Voronoi_volume_A3": 13.5, "Bader_charge_e": -1.43}, "top_over_its_two_ends_eV": {"r²SCAN": [0.88, 0.9]}, "top_over_the_lowest_form_eV": {"r²SCAN": 0.9}}, {"hop": 3, "between_forms": ["C", "E"], "atoms_that_move_A": [["Ru", 1.84], ["Ru", 1.09], ["Ru", 1.03]], "Ru_at_the_top": {"height_A": -0.42, "neighbours_A": {"Al": [2.21, 2.27], "Ta": [2.31, 2.54, 2.56], "Ru": [2.47, 2.55, 2.81]}, "next_atom_beyond_those_A": 3.17, "Voronoi_volume_A3": 12.3, "Bader_charge_e": -1.79}, "top_over_its_two_ends_eV": {"r²SCAN": [1.0, 0.97]}, "top_over_the_lowest_form_eV": {"r²SCAN": 1.2}}, {"hop": 4, "between_forms": ["F", "C"], "atoms_that_move_A": [["Ru", 2.71], ["Ru", 1.94], ["Ru", 1.34]], "Ru_at_the_top": {"height_A": -0.3, "neighbours_A": {"Al": [2.2, 2.31], "Ta": [2.25, 2.49, 2.6], "Ru": [2.5, 2.51]}, "next_atom_beyond_those_A": 2.91, "Voronoi_volume_A3": 12.2, "Bader_charge_e": -1.92}, "top_over_its_two_ends_eV": {"r²SCAN": [0.84, 1.02]}, "top_over_the_lowest_form_eV": {"r²SCAN": 1.21}}], "lowest_route_along_[001]": {"hops_in_a_repeat": 6, "repeat_A": {"[001]": 5.96, "[1-10]": 16.87}, "highest_hop": 4, "migration_barrier_eV": {"r²SCAN": 1.21, "PBEsol": 1.22, "RPBE": 1.12}}, "lowest_route_along_[1-10]": {"hops_in_a_repeat": 6, "repeat_A": {"[001]": 5.96, "[1-10]": 16.87}, "highest_hop": 4, "migration_barrier_eV": {"r²SCAN": 1.21, "PBEsol": 1.22, "RPBE": 1.12}}}], "result": {"in the perfect crystal": {"migration_barrier_eV": {"r²SCAN": 0.07, "PBEsol": 0.07, "RPBE": 0.06}}, "along [001]": {"migration_barrier_eV": {"r²SCAN": 1.21, "PBEsol": 1.22, "RPBE": 1.12}}, "along [1-10]": {"migration_barrier_eV": {"r²SCAN": 1.21, "PBEsol": 1.22, "RPBE": 1.12}}, "segregation_energy_eV_negative_if_bound": {"r²SCAN": -1.31, "PBEsol": -1.77, "RPBE": -1.54}, "easiest_top_over_the_lowest_state_in_the_perfect_crystal_eV": {"r²SCAN": -0.1, "PBEsol": -0.55, "RPBE": -0.42}, "easiest_direction_less_the_perfect_crystal_eV": {"r²SCAN": 1.14, "PBEsol": 1.15, "RPBE": 1.06}, "agreement": "The methods agree on the sign. In r²SCAN, PBEsol and RPBE the migration barrier is higher along the interface. They span 0.09 eV, or 8% of the largest.", "with_the_segregation_energy_counted": {"about": "That difference plus the segregation energy is the change in the activation energy of the flux that this defect carries, while it's dilute and in equilibrium with the perfect crystal. A strongly bound one soon fills its sites, and then gains less. Another defect may carry more.", "easiest_direction_less_the_perfect_crystal_eV": {"r²SCAN": -0.17, "PBEsol": -0.62, "RPBE": -0.49}, "agreement": "The methods agree on the sign. In r²SCAN, PBEsol and RPBE that flux has a lower activation energy along the interface. They span 0.45 eV, or 73% of the largest."}, "log10_rates": {"about": "The common logarithm of (kT/h) exp(−E/kT), per second, with that migration barrier as E. The prefactor is assumed, and entropies and correlation are left out, so it may be off by a few powers of ten. It's for a defect that is already there.", "at_100_C": {"easiest direction": {"r²SCAN": -3.5, "PBEsol": -3.6, "RPBE": -2.2, "spread": 1.4}, "perfect crystal": {"r²SCAN": 11.9, "PBEsol": 11.9, "RPBE": 12.1, "spread": 0.2}}, "at_400_C": {"easiest direction": {"r²SCAN": 4.1, "PBEsol": 4.0, "RPBE": 4.8, "spread": 0.8}, "perfect crystal": {"r²SCAN": 12.6, "PBEsol": 12.6, "RPBE": 12.7, "spread": 0.1}}}}, "structures": {"of": "the Ru interstitial, at the interface, relaxed in r²SCAN", "cell_A": [[5.9655, 8.4365, 0.0], [-11.931, 8.4365, 0.0], [0.6049, -0.4314, 24.0188]], "interface_at_z_A": 12.01, "symbols": "Al Al Al Al Al Al N N N N N N N N N N Ta Ta Ta Ta Ta Ta Ta Ta Ta Ta Al Al Al Al Al Al N N N N N N N N N N Ta Ta Ta Ta Ta Ta Ta Ta Ta Ta Ru Ru Ru Ru Ru Ru Ru Ru Ru Ru Ru Ru Al Al Al Al Al Al Al Al Al Al Al Al Al Al Al Al Al Al Al Al Al Al Al Al Al Al Al Al Al Al Ta Ta Ta Ta Ta Ta Ta Ta Ta Ta N N N N N N N N N N Ta Ta Ta Ta Ta Ta Ta Ta Ta Ta N N N N N N N N N N Ta Ta Ta Ta Ta Ta Ta Ta Ta Ta Al Al Al Al Al Al Al Al Al Al Al Al Al Al Al Al Al Al Al Al Al Al Al Al Al Al Al Al Al Al Ta Ta Ta Ta Ta Ta Ta Ta Ta Ta N N N N N N N N N N Ta Ta Ta Ta Ta Ta Ta Ta Ta Ta N N N N N N N N N N Ta Ta Ta Ta Ta Ta Ta Ta Ta Ta Ru Ru Ru Ru Ru Ru Ru Ru Ru Ru Ru Ru Ru Ru Ru Ru Ru Ru Ru Ru Ru Ru Ru Ru Ru Ru Ru Ru Ru Ru Ru Ru Ru Ru Ru Ru Ru Ru Ru Ru Ru Ru Ru Ru Ru Ru Ru Ru Ru Ru Ru Ru Ru Ru Ru Ru Ru Ru Ru Ru Ru", "lowest_form_A": [[-7.83, 10.12, 0.5], [-4.74, 5.96, 0.29], [-7.87, 5.76, 0.23], [-1.65, 6.1, 0.28], [1.2, 1.73, 0.28], [-1.74, 1.77, 0.51], [2.99, 4.18, 20.41], [0.58, 5.85, 20.42], [-1.83, 7.57, 20.38], [-7.12, 5.09, 20.33], [-9.5, 6.76, 20.38], [0.29, 2.91, 20.41], [-2.12, 4.57, 20.39], [-4.45, 6.33, 20.36], [-6.8, 8.03, 20.37], [-9.22, 9.69, 20.4], [2.0, 2.8, 21.87], [-0.46, 4.38, 21.86], [-2.8, 6.12, 21.86], [-5.07, 7.92, 21.83], [-7.5, 9.58, 21.88], [-0.7, 1.5, 21.91], [-3.19, 3.16, 21.86], [-5.48, 4.96, 21.84], [-7.74, 6.66, 21.81], [-10.17, 8.26, 21.85], [-4.85, 14.34, 0.5], [-1.76, 10.18, 0.29], [-4.89, 9.98, 0.23], [1.33, 10.32, 0.28], [4.18, 5.95, 0.28], [1.24, 5.99, 0.51], [5.98, 8.4, 20.41], [3.56, 10.07, 20.42], [1.15, 11.79, 20.38], [-4.14, 9.3, 20.33], [-6.51, 10.98, 20.38], [3.27, 7.13, 20.41], [0.86, 8.79, 20.39], [-1.47, 10.55, 20.36], [-3.82, 12.25, 20.37], [-6.24, 13.91, 20.4], [4.99, 7.02, 21.87], [2.52, 8.59, 21.86], [0.18, 10.34, 21.86], [-2.09, 12.14, 21.83], [-4.52, 13.8, 21.88], [2.28, 5.71, 21.91], [-0.21, 7.38, 21.86], [-2.5, 9.18, 21.84], [-4.76, 10.88, 21.81], [-7.19, 12.48, 21.85], [-9.37, 7.98, 0.03], [-2.6, 7.62, 24.01], [-6.54, 7.94, 0.08], [-3.02, 3.96, 0.14], [2.67, 3.87, 0.05], [-0.2, 3.88, 0.05], [-6.39, 12.2, 0.03], [0.38, 11.84, 24.01], [-3.55, 12.16, 0.08], [-0.04, 8.18, 0.14], [5.66, 8.09, 0.05], [2.78, 8.1, 0.05], [-10.76, 8.02, 2.33], [-4.78, 8.02, 2.26], [-7.83, 8.03, 2.35], [-4.74, 3.88, 2.29], [1.21, 3.88, 2.35], [-1.73, 3.86, 2.39], [1.18, 1.74, 4.54], [-7.76, 5.92, 4.43], [-7.76, 10.15, 4.45], [-4.8, 5.94, 4.39], [-1.78, 1.74, 4.52], [-1.81, 5.96, 4.44], [1.19, 3.85, 6.56], [-7.76, 8.04, 6.46], [-10.74, 8.07, 6.54], [-4.79, 8.04, 6.5], [-1.8, 3.84, 6.61], [-4.77, 3.81, 6.58], [-1.79, 1.73, 8.72], [-7.74, 10.19, 8.67], [1.26, 1.74, 8.64], [-7.78, 5.89, 8.65], [-1.84, 5.94, 8.43], [-4.86, 5.93, 8.61], [-1.68, 3.46, 10.79], [-10.64, 8.04, 10.51], [1.37, 3.74, 10.72], [-7.75, 8.04, 10.73], [-4.91, 3.64, 10.8], [-4.91, 8.09, 10.49], [1.95, 2.7, 13.23], [-0.36, 4.49, 13.17], [-2.72, 6.26, 13.27], [-5.11, 7.91, 13.15], [-7.53, 9.56, 13.18], [-0.8, 1.5, 13.21], [-3.11, 3.28, 13.23], [-5.37, 4.96, 13.25], [-7.79, 6.58, 13.2], [-10.24, 8.26, 13.15], [2.99, 4.16, 14.69], [0.58, 5.87, 14.67], [-4.74, 3.38, 14.72], [-7.12, 5.08, 14.66], [-6.54, 10.94, 14.65], [0.26, 2.9, 14.66], [-2.06, 4.64, 14.68], [-4.44, 6.34, 14.68], [-6.83, 8.01, 14.65], [-9.25, 9.67, 14.65], [1.98, 2.78, 16.1], [-0.4, 4.47, 16.09], [-2.76, 6.18, 16.11], [-5.14, 7.88, 16.07], [-7.54, 9.55, 16.08], [-0.7, 1.51, 16.1], [-3.07, 3.22, 16.11], [-5.44, 4.92, 16.1], [-7.84, 6.61, 16.07], [-10.24, 8.27, 16.07], [2.99, 4.18, 17.54], [0.6, 5.87, 17.54], [-1.77, 7.58, 17.54], [-7.14, 5.06, 17.51], [-6.55, 10.96, 17.52], [0.3, 2.92, 17.54], [-2.08, 4.61, 17.54], [-4.46, 6.33, 17.52], [-6.84, 8.02, 17.51], [-9.24, 9.68, 17.52], [1.99, 2.78, 18.98], [-0.4, 4.46, 18.98], [-2.78, 6.16, 18.97], [-5.14, 7.88, 18.95], [-7.53, 9.56, 18.97], [-0.7, 1.51, 19.0], [-3.09, 3.19, 18.98], [-5.45, 4.92, 18.96], [-7.83, 6.62, 18.94], [-10.23, 8.28, 18.97], [-7.78, 12.23, 2.33], [-1.79, 12.24, 2.27], [-4.84, 12.24, 2.35], [-1.76, 8.1, 2.28], [4.19, 8.1, 2.36], [1.26, 8.08, 2.39], [4.19, 5.96, 4.5], [-4.77, 10.15, 4.44], [-4.77, 14.37, 4.44], [-1.79, 10.15, 4.43], [1.22, 5.96, 4.46], [1.19, 10.17, 4.51], [4.17, 8.08, 6.59], [-4.78, 12.26, 6.47], [-7.74, 12.28, 6.54], [-1.79, 12.25, 6.52], [1.19, 8.07, 6.61], [-1.8, 8.04, 6.53], [1.22, 5.95, 8.48], [-4.75, 14.41, 8.66], [4.24, 5.95, 8.61], [-4.8, 10.13, 8.65], [1.18, 10.16, 8.72], [-1.87, 10.14, 8.63], [1.14, 8.41, 10.78], [-7.68, 12.24, 10.52], [4.3, 8.21, 10.76], [-4.79, 12.28, 10.73], [-2.02, 8.12, 10.75], [-1.92, 12.25, 10.5], [4.94, 6.94, 13.23], [2.58, 8.64, 13.23], [0.32, 10.42, 13.22], [-2.12, 12.12, 13.15], [-4.55, 13.78, 13.18], [2.27, 5.67, 13.27], [-0.11, 7.47, 13.18], [-2.38, 9.22, 13.25], [-4.8, 10.81, 13.19], [-7.24, 12.48, 13.16], [5.95, 8.4, 14.65], [3.54, 10.09, 14.69], [-1.76, 7.61, 14.71], [-4.13, 9.3, 14.66], [-3.57, 15.16, 14.65], [3.27, 7.1, 14.7], [0.91, 8.83, 14.69], [-1.43, 10.56, 14.67], [-3.84, 12.23, 14.65], [-6.26, 13.89, 14.66], [4.97, 7.0, 16.1], [2.59, 8.68, 16.11], [0.22, 10.4, 16.1], [-2.16, 12.1, 16.06], [-4.56, 13.77, 16.08], [2.29, 5.72, 16.12], [-0.08, 7.43, 16.1], [-2.46, 9.14, 16.1], [-4.85, 10.83, 16.07], [-7.25, 12.48, 16.08], [5.97, 8.41, 17.54], [3.58, 10.09, 17.55], [1.2, 11.8, 17.54], [-4.16, 9.28, 17.51], [-3.57, 15.18, 17.52], [3.28, 7.13, 17.55], [0.9, 8.83, 17.54], [-1.47, 10.55, 17.52], [-3.85, 12.24, 17.51], [-6.25, 13.9, 17.53], [4.98, 7.0, 18.98], [2.58, 8.68, 18.99], [0.2, 10.38, 18.97], [-2.16, 12.1, 18.95], [-4.55, 13.78, 18.97], [2.28, 5.72, 19.0], [-0.1, 7.41, 18.98], [-2.47, 9.14, 18.96], [-4.85, 10.84, 18.94], [-7.24, 12.5, 18.97], [-9.32, 10.16, 2.38], [-6.29, 5.93, 2.27], [-6.27, 10.12, 2.33], [-3.25, 5.97, 2.3], [-0.25, 1.74, 2.41], [-0.29, 5.98, 2.37], [2.69, 3.84, 4.44], [-6.27, 8.04, 4.39], [-9.27, 8.04, 4.42], [-3.28, 8.05, 4.39], [-0.3, 3.86, 4.47], [-3.28, 3.84, 4.45], [-0.3, 1.76, 6.63], [-6.27, 10.15, 6.54], [-9.22, 10.18, 6.57], [-6.28, 5.92, 6.53], [-0.3, 5.96, 6.51], [-3.34, 5.93, 6.5], [-0.27, 3.9, 8.78], [-9.19, 8.04, 8.6], [2.7, 3.87, 8.66], [-6.34, 8.04, 8.6], [-3.27, 3.89, 8.84], [-3.32, 8.01, 8.65], [0.81, 6.08, 10.96], [-9.13, 10.14, 10.99], [-0.01, 1.7, 10.9], [-6.28, 10.19, 10.98], [-1.5, 5.78, 10.9], [-6.5, 5.86, 11.0], [-6.32, 14.38, 2.38], [-3.3, 10.15, 2.28], [-3.28, 14.33, 2.33], [-0.26, 10.19, 2.32], [2.74, 5.96, 2.39], [2.69, 10.21, 2.38], [5.67, 8.07, 4.46], [-3.27, 12.25, 4.4], [-6.28, 12.26, 4.42], [-0.29, 12.26, 4.42], [2.7, 8.08, 4.48], [-0.29, 8.07, 4.44], [2.71, 5.96, 6.54], [-3.28, 14.37, 6.54], [-6.24, 14.39, 6.56], [-3.3, 10.14, 6.54], [2.68, 10.17, 6.64], [-0.32, 10.14, 6.6], [2.66, 8.03, 8.8], [-6.21, 12.27, 8.61], [5.67, 8.07, 8.68], [-3.36, 12.26, 8.61], [-0.35, 7.98, 8.82], [-0.31, 12.23, 8.68], [2.74, 10.15, 11.04], [-6.11, 14.42, 11.01], [3.2, 6.01, 11.02], [-3.31, 14.39, 10.97], [-0.61, 10.16, 10.93], [-3.44, 10.13, 10.99], [-3.89, 5.9, 11.07]], "top_of_the_easiest_route_A": [[-7.83, 10.12, 0.5], [-4.74, 5.96, 0.29], [-7.87, 5.76, 0.23], [-1.65, 6.1, 0.28], [1.2, 1.73, 0.28], [-1.74, 1.77, 0.51], [2.99, 4.18, 20.41], [0.58, 5.85, 20.42], [-1.83, 7.57, 20.38], [-7.12, 5.09, 20.33], [-9.5, 6.76, 20.38], [0.29, 2.91, 20.41], [-2.12, 4.57, 20.39], [-4.45, 6.33, 20.36], [-6.8, 8.03, 20.37], [-9.22, 9.69, 20.4], [2.0, 2.8, 21.87], [-0.46, 4.38, 21.86], [-2.8, 6.12, 21.86], [-5.07, 7.92, 21.83], [-7.5, 9.58, 21.88], [-0.7, 1.5, 21.91], [-3.19, 3.16, 21.86], [-5.48, 4.96, 21.84], [-7.74, 6.66, 21.81], [-10.17, 8.26, 21.85], [-4.85, 14.34, 0.5], [-1.76, 10.18, 0.29], [-4.89, 9.98, 0.23], [1.33, 10.32, 0.28], [4.18, 5.95, 0.28], [1.24, 5.99, 0.51], [5.98, 8.4, 20.41], [3.56, 10.07, 20.42], [1.15, 11.79, 20.38], [-4.14, 9.3, 20.33], [-6.51, 10.98, 20.38], [3.27, 7.13, 20.41], [0.86, 8.79, 20.39], [-1.47, 10.55, 20.36], [-3.82, 12.25, 20.37], [-6.24, 13.91, 20.4], [4.99, 7.02, 21.87], [2.52, 8.59, 21.86], [0.18, 10.34, 21.86], [-2.09, 12.14, 21.83], [-4.52, 13.8, 21.88], [2.28, 5.71, 21.91], [-0.21, 7.38, 21.86], [-2.5, 9.18, 21.84], [-4.76, 10.88, 21.81], [-7.19, 12.48, 21.85], [-9.37, 7.98, 0.03], [-2.6, 7.62, 24.01], [-6.54, 7.94, 0.08], [-3.02, 3.96, 0.14], [2.67, 3.87, 0.05], [-0.2, 3.88, 0.05], [-6.39, 12.2, 0.03], [0.38, 11.84, 24.01], [-3.55, 12.16, 0.08], [-0.04, 8.18, 0.14], [5.66, 8.09, 0.05], [2.78, 8.1, 0.05], [-10.74, 8.01, 2.33], [-4.77, 8.02, 2.26], [-7.81, 8.03, 2.36], [-4.73, 3.88, 2.28], [1.22, 3.88, 2.35], [-1.7, 3.86, 2.38], [1.21, 1.73, 4.54], [-7.73, 5.93, 4.44], [-7.74, 10.14, 4.46], [-4.74, 5.94, 4.41], [-1.75, 1.74, 4.5], [-1.76, 5.95, 4.48], [1.22, 3.84, 6.55], [-7.77, 8.04, 6.51], [-10.67, 8.06, 6.58], [-4.68, 8.03, 6.43], [-1.76, 3.84, 6.58], [-4.74, 3.82, 6.52], [-1.76, 1.77, 8.75], [-7.69, 10.18, 8.66], [1.29, 1.74, 8.68], [-7.71, 5.89, 8.64], [-1.76, 5.9, 8.72], [-4.76, 5.89, 8.61], [-1.75, 3.86, 10.73], [-11.03, 8.07, 10.58], [1.34, 4.04, 10.75], [-7.15, 7.99, 10.54], [-4.84, 3.62, 10.77], [-4.65, 8.0, 10.47], [1.9, 2.69, 13.19], [-0.42, 4.43, 13.21], [-2.67, 6.23, 13.21], [-5.09, 7.9, 13.12], [-7.47, 9.58, 13.16], [-0.86, 1.49, 13.23], [-3.09, 3.26, 13.22], [-5.33, 4.95, 13.23], [-7.68, 6.56, 13.18], [-10.51, 8.29, 13.38], [2.95, 4.16, 14.63], [0.55, 5.87, 14.69], [-4.74, 3.39, 14.72], [-7.12, 5.06, 14.66], [-6.55, 10.95, 14.64], [0.24, 2.89, 14.69], [-2.07, 4.64, 14.7], [-4.41, 6.34, 14.65], [-6.83, 8.01, 14.64], [-9.3, 9.68, 14.69], [1.96, 2.78, 16.09], [-0.41, 4.47, 16.11], [-2.77, 6.19, 16.1], [-5.15, 7.88, 16.05], [-7.56, 9.55, 16.07], [-0.74, 1.51, 16.13], [-3.08, 3.22, 16.11], [-5.45, 4.93, 16.09], [-7.85, 6.61, 16.06], [-10.26, 8.27, 16.13], [2.98, 4.18, 17.53], [0.59, 5.87, 17.55], [-1.78, 7.58, 17.53], [-7.15, 5.06, 17.5], [-6.56, 10.96, 17.51], [0.28, 2.92, 17.55], [-2.09, 4.62, 17.54], [-4.46, 6.33, 17.52], [-6.84, 8.02, 17.5], [-9.24, 9.68, 17.53], [1.99, 2.78, 18.98], [-0.41, 4.46, 18.99], [-2.78, 6.16, 18.97], [-5.15, 7.88, 18.94], [-7.54, 9.56, 18.97], [-0.71, 1.51, 19.01], [-3.09, 3.2, 18.98], [-5.46, 4.92, 18.95], [-7.83, 6.62, 18.94], [-10.23, 8.28, 18.98], [-7.76, 12.23, 2.33], [-1.78, 12.24, 2.26], [-4.82, 12.25, 2.35], [-1.74, 8.1, 2.26], [4.21, 8.09, 2.35], [1.28, 8.08, 2.37], [4.19, 5.95, 4.52], [-4.74, 10.14, 4.43], [-4.75, 14.36, 4.46], [-1.76, 10.16, 4.41], [1.22, 5.95, 4.49], [1.22, 10.18, 4.48], [4.18, 8.06, 6.53], [-4.74, 12.26, 6.46], [-7.72, 12.28, 6.53], [-1.75, 12.26, 6.5], [1.22, 8.06, 6.57], [-1.74, 8.04, 6.5], [1.24, 5.99, 8.74], [-4.73, 14.4, 8.68], [4.25, 5.96, 8.63], [-4.7, 10.12, 8.63], [1.21, 10.12, 8.73], [-1.8, 10.12, 8.62], [1.24, 8.06, 10.72], [-7.64, 12.36, 10.47], [4.25, 8.2, 10.75], [-4.74, 12.23, 10.69], [-1.86, 7.86, 10.77], [-1.79, 12.14, 10.47], [4.87, 6.9, 13.21], [2.55, 8.64, 13.21], [0.3, 10.45, 13.22], [-2.1, 12.11, 13.13], [-4.54, 13.82, 13.13], [2.16, 5.69, 13.21], [-0.11, 7.48, 13.21], [-2.36, 9.18, 13.22], [-4.77, 10.81, 13.18], [-7.25, 12.47, 13.13], [5.84, 8.41, 14.78], [3.51, 10.09, 14.71], [-1.75, 7.61, 14.71], [-4.12, 9.3, 14.64], [-3.62, 15.16, 14.69], [3.22, 7.1, 14.69], [0.9, 8.85, 14.7], [-1.44, 10.56, 14.66], [-3.85, 12.25, 14.62], [-6.29, 13.88, 14.64], [4.93, 6.99, 16.11], [2.56, 8.68, 16.11], [0.21, 10.4, 16.1], [-2.17, 12.1, 16.05], [-4.58, 13.77, 16.07], [2.26, 5.72, 16.1], [-0.1, 7.44, 16.1], [-2.46, 9.15, 16.09], [-4.86, 10.83, 16.06], [-7.27, 12.48, 16.06], [5.94, 8.41, 17.57], [3.56, 10.09, 17.56], [1.2, 11.8, 17.54], [-4.16, 9.28, 17.5], [-3.57, 15.17, 17.52], [3.26, 7.13, 17.55], [0.89, 8.83, 17.54], [-1.48, 10.55, 17.52], [-3.86, 12.24, 17.5], [-6.26, 13.89, 17.52], [4.97, 7.0, 18.98], [2.57, 8.68, 18.99], [0.2, 10.38, 18.97], [-2.17, 12.1, 18.94], [-4.56, 13.78, 18.97], [2.28, 5.72, 19.0], [-0.11, 7.41, 18.98], [-2.47, 9.14, 18.95], [-4.85, 10.83, 18.94], [-7.25, 12.5, 18.96], [-9.3, 10.16, 2.39], [-6.28, 5.93, 2.28], [-6.26, 10.12, 2.33], [-3.23, 5.97, 2.31], [-0.23, 1.73, 2.41], [-0.28, 5.98, 2.38], [2.71, 3.83, 4.45], [-6.24, 8.04, 4.4], [-9.25, 8.04, 4.44], [-3.24, 8.05, 4.37], [-0.27, 3.85, 4.47], [-3.25, 3.85, 4.43], [-0.27, 1.73, 6.62], [-6.22, 10.14, 6.54], [-9.2, 10.16, 6.6], [-6.23, 5.93, 6.53], [-0.26, 5.95, 6.6], [-3.24, 5.92, 6.56], [-0.24, 3.86, 8.71], [-9.18, 8.04, 8.81], [2.72, 3.89, 8.64], [-6.16, 8.04, 8.48], [-3.27, 3.81, 8.72], [-3.2, 7.99, 8.6], [-0.22, 5.94, 11.04], [-9.01, 8.06, 11.71], [-0.05, 1.92, 10.93], [-6.19, 10.22, 10.95], [-3.49, 5.81, 10.91], [-6.28, 5.76, 10.96], [-6.32, 14.38, 2.39], [-3.29, 10.15, 2.27], [-3.27, 14.34, 2.33], [-0.25, 10.19, 2.31], [2.75, 5.95, 2.4], [2.7, 10.2, 2.38], [5.7, 8.05, 4.46], [-3.25, 12.26, 4.39], [-6.26, 12.26, 4.42], [-0.26, 12.27, 4.39], [2.71, 8.07, 4.46], [-0.26, 8.06, 4.42], [2.7, 5.96, 6.59], [-3.25, 14.37, 6.57], [-6.21, 14.4, 6.57], [-3.23, 10.14, 6.51], [2.72, 10.17, 6.6], [-0.27, 10.15, 6.56], [2.73, 8.08, 8.7], [-6.17, 12.26, 8.58], [5.66, 8.09, 8.62], [-3.29, 12.23, 8.58], [-0.29, 8.03, 8.71], [-0.25, 12.21, 8.64], [2.76, 10.15, 11.04], [-6.18, 14.34, 10.95], [2.94, 6.07, 10.91], [-3.2, 14.15, 10.87], [-0.51, 10.02, 10.93], [-3.35, 10.08, 10.97], [2.86, 2.0, 10.94]]}, "run_times": ["search for forms and paths on the learned potential PET-MAD (285 atoms): 11,534 s on 16 vCPUs (AMD EPYC).", "r²SCAN relaxations of forms, paths and saddles in the DFT code, 11 runs (285 atoms): 2,192 to 8,902 s each on 16 vCPUs (AMD EPYC, Intel Xeon).", "search for forms and paths on the learned potential PET-MAD, 5 runs (129 to 285 atoms): 3 to 830 s each on 8 vCPUs (AMD EPYC, Intel Xeon).", "r²SCAN single point, with a search for lower electronic states, in the DFT code, 13 runs (129 to 285 atoms): 36 to 125 s each on one H200.", "PBEsol stresses of the perfect crystal, for its lattice, in the DFT code (2 atoms): 5 s on 16 vCPUs (AMD EPYC).", "PBEsol single point, with a search for lower electronic states, in the DFT code, 8 runs (128 to 285 atoms): 19 to 133 s each on one H200.", "RPBE stresses of the perfect crystal, for its lattice, in the DFT code (2 atoms): 5 s on 16 vCPUs (AMD EPYC).", "RPBE single point, with a search for lower electronic states, in the DFT code, 6 runs (128 to 285 atoms): 21 to 48 s each on one H200.", "r²SCAN single point, with a search for lower electronic states, in the DFT code (284 atoms): 98 s on one H100.", "RPBE single point, with a search for lower electronic states, in the DFT code, 2 runs (129 to 284 atoms): 21 to 51 s each on one H100.", "r²SCAN relaxations of forms, paths and saddles in the DFT code, 3 runs (129 atoms): 369 to 1,382 s each on 8 vCPUs (AMD EPYC).", "r²SCAN single point, with a search for lower electronic states, in the DFT code (128 atoms): 307 s on 16 vCPUs (AMD EPYC)."]}